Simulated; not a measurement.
{"material": "Pbcn Rh₂O₃(001) on Ia-3 Sc₂O₃(110)", "family": "junctions of semiconductors and insulators", "design": {"substrate": "Sc2O3", "film": "Rh2O3", "fit": 1}, "method": "One abrupt interface between two stoichiometric slabs in vacuum, at 0 K, with the film strained to the substrate. Indices are on the axes of each space group's standard setting. Each crystal was relaxed beforehand in r²SCAN+rVV10 in VASP. The learned potential PET-MAD ranked its faces and endings, and with D3 chose the arrangement, and but for magnetic metals and some other magnets set the film's thinning and inner displacements and each slab's far face, which DFT holds as they are. r²SCAN+rVV10 in our DFT code (PAW, 480 eV, dipole correction) relaxed up to 6 Å on each side of the interface, and the same atoms of each slab alone, for up to three pairs of endings. The values are those of the pair with the highest work of separation less the cost of its two cuts, which is the potential's less what the bare slabs gain in DFT. Band edges are those of the unstrained bulk crystals in HSE06, plus any spin–orbit shift from r²SCAN in VASP, lined up by the atoms' potentials in each slab's middle, and followed to the interface along any field there.", "check_against_measurements": {"summary": "The valence offsets were compared with published measurements on 103 pairs, whatever face was measured, and the conduction offsets on 40, many of them derived from measured gaps. They were 0.91 and 0.93 eV off (root mean square). Half of the valence offsets were within 0.38 eV, but 19 missed by over 1 eV, and the worst by 3.9 eV. Sorted afterwards, those with a face that is said to be made neutral by a partly filled plane, or with a warning of a field, did no better than predicting no change, and those with a gap of over 6 eV were about 1.2 eV off. The work and the dipole are unchecked. About a fifth of the library was added after this comparison: most of its magnets, ordered alloys and semimetals, every crystal of over 24 atoms, and those with Pr, Nd or a noble gas.", "properties": {"valence offset": {"bar": "missed, with a mean error in a change of 0.92 eV, against a bar of 0.35 and 1.76 for predicting no change", "least_change_taken_as_resolved": "0.95 eV"}, "conduction offset": {"bar": "missed, with a mean error in a change of 0.70 eV, against a bar of 0.35 and 1.42 for predicting no change", "least_change_taken_as_resolved": "0.95 eV"}}}, "warnings": ["Only those faces of Sc₂O₃ that have small cells were tried, so it may have one of lower energy.", "Nothing tests how far the two crystals would react in time, or whether this interface could be grown. Other faces, endings or oxygen contents can give very different values."], "caution": "Some of these results are doubtful; see the notes after them.", "substrate": {"formula": "Sc2O3", "space_group": "Ia-3", "lattice_lengths_A": [9.841, 9.841, 9.841], "face": "(110)", "cells_in_the_ending": 1, "outer_planes_before_relaxing": "ScO₃, Sc₃O₂ at 0.4 Å, O at 0.6 Å, Sc₃O₃ at 2.0 Å", "on_the_relaxed_bare_face": "each element's outermost atom lies at a depth of 0.0 Å for O and 0.3 Å for Sc", "hse06_gap_eV": 5.69, "r2scan_rvv10_gap_without_spin_orbit_coupling_eV": 4.42, "spin_orbit_coupling_included": false, "bare_ionisation_energy_eV": 6.65, "bare_electron_affinity_eV": 0.97}, "film": {"formula": "Rh2O3", "space_group": "Pbcn", "lattice_lengths_A": [7.244, 5.177, 5.38], "face": "(001)", "cells_in_the_ending": 1, "outer_planes_before_relaxing": "O, O₂ at 0.7 Å, Rh₂ at 1.2 Å, Rh₂ at 1.5 Å (the cut goes through a plane of O₂, and leaves it partly filled, with O)", "on_the_relaxed_bare_face": "each element's outermost atom lies at a depth of 0.0 Å for O and 1.0 Å for Rh", "note": "The lattice lengths are the unstrained crystal's, and the bare levels the strained film's.", "hse06_gap_eV": 2.56, "r2scan_rvv10_gap_without_spin_orbit_coupling_eV": 0.99, "spin_orbit_coupling_included": true, "bare_ionisation_energy_eV": 7.65, "bare_electron_affinity_eV": 5.08}, "fit": "2 cells of Rh₂O₃(001) on 1 of Sc₂O₃(110), with [110] along [1-1-1], in 68.5 Å² and 300 atoms; the film is strained by −3.9% and −5.0% in the plane and +4.0% along its normal", "values": {"valence_offset_eV": 1.14, "conduction_offset_eV": -1.99, "work_of_separation_J_per_m2": 1.41, "shortest_distance_across_A": 1.99, "interface_dipole_eV": 2.13, "alignment": "straddling (type I), with the lower conduction edge in Rh₂O₃ and the higher valence edge in Rh₂O₃"}, "standard_errors": {}, "definitions": {"valence_offset_eV": "The film's valence edge less the substrate's.", "conduction_offset_eV": "The film's conduction edge less the substrate's.", "work_of_separation_J_per_m2": "The energy to part the interface into two relaxed slabs, with the film still strained.", "shortest_distance_across_A": "The shortest distance between an atom of the substrate and one of the film.", "interface_dipole_eV": "How far joining raises the film's levels against the substrate's, from where a common vacuum level puts them."}, "search": ["the learned potential PET-MAD, with D3's dispersion, relaxed 64 placings of 2 pairs of endings, and has a work of separation of 1.39 J/m² for this one", "Sc₂O₃ ends, before relaxing and in one cell of its face, in ScO₃, Sc₃O₂ at 0.4 Å, O at 0.6 Å, Sc₃O₃ at 2.0 Å", "Rh₂O₃ ends, before relaxing and in one cell of its face, in O, O₂ at 0.7 Å, Rh₂ at 1.2 Å, Rh₂ at 1.5 Å (the cut goes through a plane of O₂, and leaves it partly filled, with O)"], "other_endings": ["in the same DFT with Sc₂O₃ ending in Sc₃O₃, ScO₃ at 0.4 Å, ScO₃ at 1.8 Å, Sc₃O₂ at 2.1 Å, which ranks 0.05 J/m² behind: valence offset −0.25 eV, conduction offset −3.37 eV, dipole +0.90 eV and work of separation 1.36 J/m², with a bare ionisation energy of 6.50 eV for Sc₂O₃ and Rh–O nearest across (its joined cell's furthest atom, of O, moved 0.86 Å; less sure, for next to no gap in the joined cell and states deep in a bare slab's gap)"], "bonding": "shortest distance across 1.99 Å (O–Sc, the film's atom first); contacts within 1.17 times their covalent radii and 0.7 Å of both atoms' shortest: O–Sc 5.8 per nm² at 1.99–2.26 Å, Rh–O 4.4 per nm² at 2.07–2.21 Å", "structure": {"cell_A": [[8.523, 0.0, 0.0], [-2.841, 8.035, 0.0], [0.0, 0.0, 60.48]], "symbols": "Sc O O O Sc Sc O O O Sc O Sc O O Sc Sc O Sc O O Sc O O O Sc Sc O O O Sc O Sc O O Sc Sc O Sc O O Sc O O O Sc Sc O O O Sc O Sc O O Sc Sc O Sc O O Sc O O O Sc Sc O O O Sc O Sc O O Sc Sc O Sc O O Sc O O O Sc Sc O O O Sc O Sc O O Sc Sc O Sc O O Sc O O O Sc Sc O O O Sc O Sc O O Sc Sc O Sc O O O O O Rh Rh Rh Rh O O O O O O Rh Rh Rh Rh O O O O O O Rh Rh Rh Rh O O O O O O Rh Rh Rh Rh O O O O O O Rh Rh Rh Rh O O O O O O Rh Rh Rh Rh O O O O O O Rh Rh Rh Rh O O O O O O Rh Rh Rh Rh O O O O O O Rh Rh Rh Rh O O O O O O Rh Rh Rh Rh O O O O O O Rh Rh Rh Rh O O O O O O Rh Rh Rh Rh O O O O O O Rh Rh Rh Rh O O O O O O Rh Rh Rh Rh O O O O O O Rh Rh Rh Rh O O O O O O Rh Rh Rh Rh O O O O O O Rh Rh Rh Rh O O O O O O Rh Rh Rh Rh O O O", "substrate_atoms": 120, "positions_from_the_learned_potential_A": [[4.63, 2.94, 7.46], [0.31, 6.83, 7.34], [0.88, 1.27, 7.35], [5.25, 0.99, 7.43], [7.33, 1.28, 7.65], [1.64, 5.37, 7.63], [4.83, 7.36, 7.7], [6.53, 3.29, 7.66], [3.57, 4.7, 7.5], [-1.62, 7.32, 7.79], [0.82, 4.05, 8.83], [4.08, 0.16, 8.85], [3.53, 2.27, 8.99], [6.37, 5.71, 9.14], [1.43, 2.04, 9.15], [4.32, 6.02, 9.09], [2.2, 6.37, 9.25], [-1.22, 3.91, 9.45], [-0.64, 1.82, 9.52], [2.02, 0.05, 9.51], [1.65, 4.88, 10.72], [4.86, 7.3, 10.76], [4.85, 0.72, 10.75], [3.78, 4.79, 10.84], [4.06, 2.74, 10.96], [-1.64, 6.75, 10.94], [6.09, 3.16, 11.02], [1.9, 2.85, 11.09], [-0.4, 5.02, 11.09], [6.89, 1.13, 11.19], [-0.67, 7.93, 12.33], [4.06, 6.17, 12.4], [1.9, 5.99, 12.4], [-0.41, 2.16, 12.58], [-1.42, 4.02, 12.65], [4.26, 0.0, 12.65], [6.09, 5.88, 12.73], [1.62, 1.87, 12.9], [3.78, 2.05, 12.9], [6.35, 0.1, 12.97], [-1.22, 6.89, 14.14], [6.09, 3.02, 14.23], [3.78, 5.22, 14.23], [-0.41, 4.89, 14.3], [1.62, 5.31, 14.39], [7.31, 1.29, 14.39], [1.9, 3.25, 14.48], [0.82, 7.31, 14.55], [0.82, 0.73, 14.56], [4.06, 3.16, 14.64], [3.66, 8.03, 15.81], [6.9, 4.16, 15.88], [-2.17, 6.26, 15.88], [3.51, 1.68, 16.06], [4.26, 6.03, 16.13], [1.42, 2.01, 16.13], [-0.67, 2.34, 16.21], [1.62, 7.89, 16.38], [2.17, 5.8, 16.38], [4.86, 4.02, 16.45], [7.31, 0.86, 17.62], [2.02, 3.29, 17.71], [-0.82, 4.74, 17.71], [0.94, 0.77, 17.78], [-1.62, 6.74, 17.87], [4.06, 2.73, 17.87], [0.41, 7.17, 17.96], [4.74, 6.84, 18.03], [5.27, 1.0, 18.04], [1.22, 5.17, 18.12], [5.01, 3.92, 19.29], [1.22, 2.15, 19.36], [7.58, 1.97, 19.36], [2.43, 6.17, 19.54], [4.26, 0.0, 19.61], [-1.42, 4.02, 19.61], [3.25, 1.86, 19.68], [4.46, 5.88, 19.86], [-1.9, 6.07, 19.86], [0.67, 4.12, 19.93], [4.46, 2.87, 21.1], [0.41, 7.04, 21.19], [0.94, 1.2, 21.19], [5.27, 0.87, 21.26], [7.31, 1.29, 21.35], [1.62, 5.31, 21.35], [4.74, 7.27, 21.44], [6.5, 3.29, 21.51], [3.66, 4.74, 21.51], [-1.62, 7.17, 21.6], [0.78, 4.04, 22.76], [4.07, 0.17, 22.82], [3.49, 2.25, 22.79], [6.38, 5.7, 22.98], [1.41, 2.04, 23.08], [4.28, 6.0, 23.13], [2.19, 6.37, 23.13], [-1.22, 3.87, 23.32], [7.84, 1.75, 23.28], [2.02, 0.01, 23.41], [1.66, 4.91, 24.6], [4.96, 7.2, 24.77], [4.83, 0.78, 24.59], [3.78, 4.8, 24.72], [4.05, 2.74, 24.88], [-1.56, 6.81, 24.82], [6.09, 3.14, 24.88], [1.94, 2.84, 24.93], [-0.47, 5.05, 25.03], [6.94, 1.08, 25.1], [-0.75, 7.93, 26.27], [3.94, 6.2, 26.43], [1.91, 6.03, 26.2], [-0.3, 2.16, 26.19], [7.13, 3.9, 26.42], [1.42, 8.0, 26.43], [5.8, 5.33, 27.16], [1.61, 1.77, 26.67], [3.7, 2.08, 26.81], [6.27, 0.06, 26.69], [1.85, 6.3, 53.14], [-0.88, 5.09, 52.63], [-0.64, 7.92, 52.63], [3.12, 4.24, 52.02], [0.14, 3.44, 52.08], [5.87, 5.5, 51.86], [0.37, 6.36, 51.89], [1.39, 4.73, 51.17], [1.13, 1.92, 51.26], [-2.39, 7.08, 50.53], [-1.02, 3.16, 50.49], [5.64, 4.7, 49.75], [-0.34, 5.94, 49.78], [1.54, 5.5, 49.3], [1.75, 2.31, 49.31], [-1.1, 4.34, 48.94], [-1.29, 7.47, 48.93], [3.32, 5.08, 48.44], [0.78, 3.87, 48.44], [5.72, 6.67, 47.71], [1.47, 6.67, 47.7], [-0.96, 5.08, 47.01], [-0.65, 7.88, 47.01], [3.15, 4.33, 46.49], [0.12, 3.47, 46.49], [5.79, 5.48, 46.15], [0.31, 6.34, 46.15], [1.38, 4.73, 45.63], [1.08, 1.92, 45.63], [-2.47, 7.15, 44.92], [-1.04, 3.14, 44.93], [5.64, 4.73, 44.21], [-0.34, 5.94, 44.22], [1.53, 5.48, 43.7], [1.73, 2.32, 43.69], [-1.11, 4.33, 43.35], [-1.3, 7.49, 43.36], [3.3, 5.08, 42.84], [0.77, 3.87, 42.84], [5.73, 6.67, 42.13], [1.47, 6.68, 42.12], [-0.96, 5.08, 41.42], [-0.65, 7.88, 41.42], [3.15, 4.33, 40.9], [0.12, 3.47, 40.9], [5.79, 5.48, 40.55], [0.31, 6.34, 40.56], [1.38, 4.73, 40.04], [1.08, 1.92, 40.04], [-2.47, 7.15, 39.32], [-1.04, 3.14, 39.33], [5.64, 4.73, 38.62], [-0.34, 5.94, 38.62], [1.53, 5.48, 38.1], [1.73, 2.32, 38.1], [-1.11, 4.33, 37.76], [-1.3, 7.49, 37.76], [3.3, 5.08, 37.24], [0.77, 3.87, 37.24], [5.73, 6.67, 36.54], [1.47, 6.68, 36.53], [-0.96, 5.08, 35.82], [-0.65, 7.88, 35.82], [3.15, 4.33, 35.3], [0.12, 3.47, 35.3], [5.79, 5.48, 34.96], [0.31, 6.34, 34.96], [1.38, 4.73, 34.44], [1.08, 1.92, 34.44], [-2.46, 7.14, 33.74], [-1.05, 3.14, 33.74], [5.63, 4.72, 33.01], [-0.35, 5.94, 33.02], [1.53, 5.47, 32.5], [1.73, 2.34, 32.51], [-1.13, 4.33, 32.15], [-1.33, 7.49, 32.17], [3.31, 5.1, 31.63], [0.76, 3.87, 31.67], [5.69, 6.69, 30.92], [1.42, 6.67, 30.94], [-1.0, 5.04, 30.21], [-0.71, 7.92, 30.26], [3.07, 4.39, 29.62], [0.11, 3.46, 29.69], [5.77, 5.68, 29.2], [0.2, 6.37, 29.41], [1.28, 4.75, 28.83], [1.18, 1.87, 28.78], [7.29, 3.3, 28.35], [7.53, 2.28, 53.14], [4.8, 1.07, 52.63], [5.04, 3.9, 52.63], [0.28, 0.22, 52.02], [2.98, 7.46, 52.08], [3.02, 1.49, 51.86], [6.05, 2.34, 51.89], [7.07, 0.71, 51.17], [3.97, 5.93, 51.26], [3.29, 3.06, 50.53], [1.82, 7.18, 50.49], [2.8, 0.68, 49.75], [5.35, 1.93, 49.78], [7.22, 1.48, 49.3], [4.59, 6.33, 49.31], [4.58, 0.33, 48.94], [4.39, 3.45, 48.93], [0.48, 1.06, 48.44], [3.62, 7.89, 48.44], [2.88, 2.65, 47.71], [7.15, 2.66, 47.7], [4.72, 1.06, 47.01], [5.03, 3.87, 47.01], [0.31, 0.31, 46.49], [2.96, 7.49, 46.49], [2.95, 1.46, 46.15], [5.99, 2.32, 46.15], [7.06, 0.71, 45.63], [3.92, 5.94, 45.63], [3.22, 3.14, 44.92], [1.8, 7.15, 44.93], [2.8, 0.71, 44.21], [5.34, 1.92, 44.22], [7.21, 1.47, 43.7], [4.57, 6.34, 43.69], [4.57, 0.31, 43.35], [4.38, 3.47, 43.36], [0.46, 1.06, 42.84], [3.61, 7.89, 42.84], [2.89, 2.65, 42.13], [7.15, 2.66, 42.12], [4.72, 1.06, 41.42], [5.03, 3.87, 41.42], [0.31, 0.31, 40.9], [2.96, 7.49, 40.9], [2.95, 1.46, 40.55], [5.99, 2.32, 40.56], [7.06, 0.71, 40.04], [3.92, 5.94, 40.04], [3.22, 3.14, 39.32], [1.8, 7.15, 39.33], [2.8, 0.71, 38.62], [5.34, 1.92, 38.62], [7.21, 1.47, 38.1], [4.57, 6.34, 38.1], [4.57, 0.31, 37.76], [4.38, 3.47, 37.76], [0.46, 1.06, 37.24], [3.61, 7.89, 37.24], [2.89, 2.65, 36.54], [7.15, 2.66, 36.53], [4.72, 1.06, 35.82], [5.03, 3.87, 35.82], [0.31, 0.31, 35.3], [2.96, 7.49, 35.3], [2.95, 1.46, 34.96], [5.99, 2.32, 34.96], [7.06, 0.71, 34.44], [3.92, 5.94, 34.44], [3.23, 3.15, 33.72], [1.78, 7.14, 33.77], [2.79, 0.71, 33.04], [5.33, 1.94, 33.03], [7.21, 1.46, 32.52], [4.57, 6.34, 32.5], [4.57, 0.3, 32.23], [4.36, 3.49, 32.1], [0.47, 1.09, 31.72], [3.61, 7.87, 31.71], [2.81, 2.73, 30.86], [7.13, 2.65, 30.97], [4.77, 1.13, 30.41], [4.99, 3.94, 30.11], [0.28, 0.29, 29.68], [2.87, 7.55, 29.72], [3.12, 1.42, 29.46], [5.98, 2.36, 29.4], [7.03, 0.71, 29.01], [3.81, 6.02, 28.73], [1.27, 7.77, 28.48]], "relaxed_positions_A": [[4.63, 2.94, 7.46], [0.31, 6.83, 7.34], [0.88, 1.27, 7.35], [5.25, 0.99, 7.43], [7.33, 1.28, 7.65], [1.64, 5.37, 7.63], [4.83, 7.36, 7.7], [6.53, 3.29, 7.66], [3.57, 4.7, 7.5], [-1.62, 7.32, 7.79], [0.82, 4.05, 8.83], [4.08, 0.16, 8.85], [3.53, 2.27, 8.99], [6.37, 5.71, 9.14], [1.43, 2.04, 9.15], [4.32, 6.02, 9.09], [2.2, 6.37, 9.25], [-1.22, 3.91, 9.45], [-0.64, 1.82, 9.52], [2.02, 0.05, 9.51], [1.65, 4.88, 10.72], [4.86, 7.3, 10.76], [4.85, 0.72, 10.75], [3.78, 4.79, 10.84], [4.06, 2.74, 10.96], [-1.64, 6.75, 10.94], [6.09, 3.16, 11.02], [1.9, 2.85, 11.09], [-0.4, 5.02, 11.09], [6.89, 1.13, 11.19], [-0.67, 7.93, 12.33], [4.06, 6.17, 12.4], [1.9, 5.99, 12.4], [-0.41, 2.16, 12.58], [-1.42, 4.02, 12.65], [4.26, 0.0, 12.65], [6.09, 5.88, 12.73], [1.62, 1.87, 12.9], [3.78, 2.05, 12.9], [6.35, 0.1, 12.97], [-1.22, 6.89, 14.14], [6.09, 3.02, 14.23], [3.78, 5.22, 14.23], [-0.41, 4.89, 14.3], [1.62, 5.31, 14.39], [7.31, 1.29, 14.39], [1.9, 3.25, 14.48], [0.82, 7.31, 14.55], [0.82, 0.73, 14.56], [4.06, 3.16, 14.64], [3.66, 8.03, 15.81], [6.9, 4.16, 15.88], [-2.17, 6.26, 15.88], [3.51, 1.68, 16.06], [4.26, 6.03, 16.13], [1.42, 2.01, 16.13], [-0.67, 2.34, 16.21], [1.62, 7.89, 16.38], [2.17, 5.8, 16.38], [4.86, 4.02, 16.45], [7.31, 0.86, 17.62], [2.02, 3.29, 17.71], [-0.82, 4.74, 17.71], [0.94, 0.77, 17.78], [-1.62, 6.74, 17.87], [4.06, 2.73, 17.87], [0.41, 7.17, 17.96], [4.74, 6.84, 18.03], [5.27, 1.0, 18.04], [1.22, 5.17, 18.12], [5.01, 3.92, 19.29], [1.22, 2.15, 19.36], [7.58, 1.97, 19.36], [2.43, 6.17, 19.54], [4.26, 0.0, 19.61], [-1.42, 4.02, 19.61], [3.25, 1.86, 19.68], [4.46, 5.88, 19.86], [-1.9, 6.07, 19.86], [0.67, 4.12, 19.93], [4.46, 2.87, 21.1], [0.41, 7.04, 21.19], [0.94, 1.2, 21.19], [5.27, 0.87, 21.26], [7.31, 1.29, 21.35], [1.62, 5.31, 21.35], [4.74, 7.27, 21.44], [6.5, 3.29, 21.51], [3.66, 4.74, 21.51], [-1.62, 7.17, 21.6], [0.82, 3.99, 22.8], [4.06, 0.14, 22.82], [3.47, 2.24, 22.76], [6.38, 5.71, 23.01], [1.37, 1.98, 23.12], [4.3, 6.05, 23.11], [2.18, 6.38, 23.16], [-1.2, 3.89, 23.32], [7.83, 1.75, 23.3], [2.02, -0.0, 23.41], [1.7, 4.85, 24.58], [4.96, 7.25, 24.76], [4.74, 0.83, 24.66], [3.83, 4.8, 24.66], [4.1, 2.79, 24.59], [-1.57, 6.83, 24.89], [6.11, 3.15, 24.9], [2.11, 2.8, 25.02], [-0.41, 5.09, 25.01], [6.92, 1.09, 25.14], [-0.68, 8.11, 26.22], [4.02, 6.16, 26.43], [1.98, 5.89, 26.21], [-0.26, 2.19, 26.14], [7.16, 3.95, 26.44], [1.42, 7.73, 26.39], [5.88, 5.44, 27.04], [1.56, 1.89, 26.81], [3.27, 2.82, 28.04], [6.22, 0.02, 26.67], [1.65, 6.18, 53.11], [-1.07, 4.97, 52.6], [-0.84, 7.8, 52.6], [2.93, 4.12, 51.99], [-0.05, 3.32, 52.05], [5.67, 5.38, 51.83], [0.17, 6.24, 51.86], [1.19, 4.61, 51.14], [0.94, 1.8, 51.24], [-2.59, 6.96, 50.5], [-1.21, 3.04, 50.47], [5.44, 4.58, 49.72], [-0.53, 5.82, 49.75], [1.35, 5.38, 49.27], [1.56, 2.19, 49.28], [-1.3, 4.22, 48.91], [-1.49, 7.35, 48.91], [3.12, 4.96, 48.41], [0.59, 3.75, 48.41], [5.52, 6.55, 47.69], [1.28, 6.55, 47.67], [-1.15, 4.96, 46.98], [-0.85, 7.76, 46.99], [2.96, 4.2, 46.47], [-0.08, 3.35, 46.47], [5.6, 5.36, 46.12], [0.11, 6.22, 46.13], [1.19, 4.61, 45.6], [0.88, 1.8, 45.61], [-2.66, 7.03, 44.89], [-1.24, 3.02, 44.9], [5.45, 4.61, 44.19], [-0.54, 5.82, 44.19], [1.34, 5.36, 43.67], [1.53, 2.2, 43.67], [-1.3, 4.21, 43.33], [-1.5, 7.37, 43.33], [3.11, 4.96, 42.81], [0.57, 3.75, 42.81], [5.54, 6.55, 42.11], [1.27, 6.56, 42.09], [-1.15, 4.96, 41.39], [-0.85, 7.76, 41.39], [2.96, 4.2, 40.87], [-0.08, 3.35, 40.87], [5.6, 5.36, 40.53], [0.11, 6.22, 40.53], [1.19, 4.61, 40.01], [0.88, 1.8, 40.01], [-2.66, 7.03, 39.3], [-1.24, 3.02, 39.3], [5.45, 4.61, 38.59], [-0.54, 5.82, 38.59], [1.34, 5.36, 38.08], [1.53, 2.2, 38.07], [-1.3, 4.21, 37.73], [-1.5, 7.37, 37.74], [3.11, 4.96, 37.22], [0.57, 3.75, 37.21], [5.54, 6.55, 36.51], [1.27, 6.56, 36.5], [-1.15, 4.96, 35.8], [-0.85, 7.76, 35.8], [2.96, 4.2, 35.28], [-0.08, 3.35, 35.28], [5.6, 5.36, 34.93], [0.11, 6.22, 34.94], [1.19, 4.61, 34.42], [0.88, 1.8, 34.42], [-2.66, 7.02, 33.73], [-1.24, 3.01, 33.71], [5.43, 4.59, 32.98], [-0.55, 5.81, 33.0], [1.34, 5.36, 32.46], [1.55, 2.23, 32.45], [-1.31, 4.21, 32.13], [-1.51, 7.36, 32.17], [3.1, 5.0, 31.56], [0.58, 3.76, 31.63], [5.49, 6.56, 30.91], [1.24, 6.55, 30.9], [-1.17, 4.96, 30.2], [-0.87, 7.78, 30.29], [2.94, 4.26, 29.48], [-0.07, 3.37, 29.66], [5.64, 5.57, 29.23], [0.03, 6.26, 29.39], [1.08, 4.63, 28.72], [0.93, 1.75, 28.84], [7.09, 3.22, 28.29], [7.33, 2.16, 53.11], [4.61, 0.95, 52.6], [4.84, 3.78, 52.6], [0.09, 0.1, 51.99], [2.79, 7.34, 52.05], [2.83, 1.37, 51.83], [5.86, 2.22, 51.86], [6.87, 0.59, 51.14], [3.78, 5.81, 51.24], [3.09, 2.94, 50.5], [1.63, 7.06, 50.47], [2.6, 0.56, 49.72], [5.15, 1.81, 49.75], [7.03, 1.36, 49.27], [4.4, 6.21, 49.28], [4.39, 0.21, 48.91], [4.19, 3.33, 48.91], [0.28, 0.94, 48.41], [3.43, 7.77, 48.41], [2.68, 2.53, 47.69], [6.96, 2.54, 47.67], [4.53, 0.94, 46.98], [4.83, 3.75, 46.99], [0.12, 0.19, 46.47], [2.76, 7.37, 46.47], [2.76, 1.34, 46.12], [5.8, 2.2, 46.13], [6.87, 0.59, 45.6], [3.72, 5.82, 45.61], [3.02, 3.02, 44.89], [1.6, 7.03, 44.9], [2.61, 0.59, 44.19], [5.15, 1.8, 44.19], [7.02, 1.35, 43.67], [4.37, 6.22, 43.67], [4.38, 0.19, 43.33], [4.18, 3.35, 43.33], [0.27, 0.94, 42.81], [3.41, 7.77, 42.81], [2.7, 2.53, 42.11], [6.96, 2.54, 42.09], [4.53, 0.94, 41.39], [4.83, 3.75, 41.39], [0.12, 0.19, 40.87], [2.76, 7.37, 40.87], [2.76, 1.34, 40.53], [5.8, 2.2, 40.53], [6.87, 0.59, 40.01], [3.72, 5.82, 40.01], [3.02, 3.02, 39.3], [1.6, 7.03, 39.3], [2.61, 0.59, 38.59], [5.15, 1.8, 38.59], [7.02, 1.35, 38.08], [4.37, 6.22, 38.07], [4.38, 0.19, 37.73], [4.18, 3.35, 37.74], [0.27, 0.94, 37.22], [3.41, 7.77, 37.21], [2.7, 2.53, 36.51], [6.96, 2.54, 36.5], [4.53, 0.94, 35.8], [4.83, 3.75, 35.8], [0.12, 0.19, 35.28], [2.76, 7.37, 35.28], [2.76, 1.34, 34.93], [5.8, 2.2, 34.94], [6.87, 0.59, 34.42], [3.72, 5.82, 34.42], [3.03, 3.03, 33.67], [1.6, 7.02, 33.73], [2.6, 0.59, 33.0], [5.13, 1.83, 32.98], [7.01, 1.34, 32.48], [4.37, 6.22, 32.48], [4.37, 0.19, 32.18], [4.15, 3.39, 32.06], [0.28, 0.95, 31.67], [3.41, 7.74, 31.66], [2.62, 2.62, 30.81], [6.97, 2.53, 30.91], [4.58, 1.02, 30.35], [4.83, 3.85, 30.07], [0.06, 0.2, 29.74], [2.7, 7.44, 29.68], [2.88, 1.29, 29.4], [5.79, 2.28, 29.38], [6.85, 0.61, 29.01], [3.71, 5.93, 28.66], [1.09, 7.67, 28.39]], "largest_force_eV_per_A": 0.047}, "notes_on_the_results": {"warnings": ["Alone, the slab of Rh₂O₃ has states deep in its gap, as a face that isn't fully reconstructed does. Its bare levels, the dipole and the work may therefore be far from a real surface's, and so may the line-up where the crystals hardly bond.", "The joined cell has next to no gap in r²SCAN, so the offsets depend on how the states there are filled.", "The joined cell has rearranged, moving an atom of O in Sc₂O₃ by 1.5 Å, and another search could end elsewhere.", "The crystals have begun to react or mix, and the values include that. These atoms have lost at least half of their shortest bonds to their own crystal, and are bonded to the other: 1 O of Sc₂O₃ (from Sc to Rh)."]}, "run_times": ["structure search with the learned potential PET-MAD and D3 (300 atoms): 1,114 s on 16 vCPUs (AMD EPYC).", "r²SCAN+rVV10 potentials and edges of a bulk crystal in our DFT code, 2 runs (20 to 40 atoms): 10 s each on 16 vCPUs (AMD EPYC, Intel Xeon).", "HSE06 band edges of a bulk crystal in our DFT code, 2 runs (20 to 40 atoms): 6 to 41 s each on 60 vCPUs (AMD EPYC).", "r²SCAN+rVV10 relaxation of a slab in our DFT code, 6 runs (120 to 300 atoms): 102 to 3,777 s each on 16 vCPUs (AMD EPYC, Intel Xeon).", "r²SCAN+rVV10 single point of a slab in our DFT code, 2 runs (300 atoms): 874 to 917 s each on 60 vCPUs (Intel Xeon).", "r²SCAN+rVV10 single point of a slab in our DFT code, 3 runs (120 to 180 atoms): 124 to 312 s each on 16 vCPUs (AMD EPYC, Intel Xeon)."]}